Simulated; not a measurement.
{"material": "P4/mmm FePt(100) on R-3c LaAlO₃(10-14)", "family": "metals on semiconductors and insulators", "design": {"substrate": "LaAlO3", "film": "FePt", "fit": 1}, "method": "One abrupt interface between two stoichiometric slabs in vacuum, at 0 K, with the film strained to the substrate. Indices are on the axes of each space group's standard setting. Each crystal was relaxed beforehand in r²SCAN+rVV10 in VASP. The learned potential PET-MAD ranked its faces and endings, and with D3 chose the arrangement, and but for magnetic metals and some other magnets set the film's thinning and inner displacements and each slab's far face, which DFT holds as they are. r²SCAN+rVV10 in our DFT code (PAW, 480 eV, dipole correction) relaxed up to 6 Å on each side of the interface, and the same atoms of each slab alone, for up to three pairs of endings. The values are those of the pair with the highest work of separation less the cost of its two cuts, which is the potential's less what the bare slabs gain in DFT. Band edges are those of the unstrained bulk crystals in HSE06, plus any spin–orbit shift from r²SCAN in VASP, lined up by the atoms' potentials in each slab's middle, and followed to the interface along any field there.", "check_against_measurements": {"summary": "The barriers were compared with published measurements on 249 pairs, whatever face was measured and with a pair's two barriers related by its measured gap, and were 0.45 eV off for electrons and 0.53 for holes (root mean square), with the largest misses on wide gaps. Their differences between two substrates under one metal beat predicting none, though for electrons only narrowly without the gaps of over 5 eV, but those between two metals on one substrate didn't: they were 0.44 eV off against 0.38, though 70% of those measured at 0.2 eV or more had the right sign. The works were compared with those of 62 pairs, mostly from liquid drops on ceramics or glass and then raised by 28% (the median by which the solid metals' calculated surface energies exceed their liquids' measured surface tensions), and were 0.76 J/m² too high on average, most of all on nitrides, SiC and diamond, and their differences were worse than predicting none (1.04 against 0.54 J/m²). The dipole is unchecked. Where two metals' barriers were calculated to differ by 0.65 eV or more, the measured difference was typically a third of that, so a ranking of metals is the calculation's, and may not hold in real contacts. The 25 electron barriers that were calculated at 0.6 eV or less, with 1.5 eV or more for holes, were 0.5 eV too low on average. About a fifth of the library was added after this comparison: most of its magnets, ordered alloys and semimetals, every crystal of over 24 atoms, and those with Pr, Nd or a noble gas. Eleven electron barriers with those metals, seven of them Cr's, were then 0.77 eV off, or 0.43 without Cr on BN, which was 2.2 eV too low. Three more were stopped unfinished.", "properties": {"electron barrier": {"bar": "missed, with an error in a change of substrate of 0.63 eV, against a bar of 0.40 and 1.31 for predicting no change", "least_change_taken_as_resolved": "0.65 eV"}, "hole barrier": {"bar": "missed, with an error in a change of substrate of 0.80 eV, against a bar of 0.40 and 1.71 for predicting no change", "least_change_taken_as_resolved": "0.8 eV"}}, "failed": {"a barrier's change between two metals on one substrate": "an error of 0.44 eV, against a bar of 0.40 and 0.38 for predicting no change", "work of separation": "an error in a change of 1.04 J/m², against a bar of 0.45 and 0.54 for predicting no change"}}, "known_limit": "Against measurements of liquid metals on crystals with a gap, this method's works of separation did worse than predicting no change. They are those of ideal, clean faces, and can be many times the measured ones, above all on diamond, SiC and nitrides.", "warnings": ["Nothing tests how far the two crystals would react in time, or whether this interface could be grown. Other faces, endings or oxygen contents can give very different values."], "caution": "Some of these results are doubtful; see the notes after them.", "substrate": {"formula": "LaAlO3", "space_group": "R-3c", "lattice_lengths_A": [5.35, 5.35, 13.066], "face": "(10-14)", "cells_in_the_ending": 1, "outer_planes_before_relaxing": "O₂, La₂Al₂O₂ at 1.3 Å, O₄ at 2.6 Å (the cut goes through a plane of O₄, and leaves it partly filled, with O₂)", "on_the_relaxed_bare_face": "each element's outermost atom lies at a depth of 0.0 Å for O, 0.9 Å for La and 1.1 Å for Al", "hse06_gap_eV": 5.24, "r2scan_rvv10_gap_without_spin_orbit_coupling_eV": 4.34, "spin_orbit_coupling_included": true, "bare_ionisation_energy_eV": 7.55, "bare_electron_affinity_eV": 2.3}, "film": {"formula": "FePt", "space_group": "P4/mmm", "lattice_lengths_A": [2.727, 2.727, 3.709], "face": "(100)", "cells_in_the_ending": 1, "outer_planes_before_relaxing": "Fe, Pt at 1.4 Å, Fe at 2.7 Å", "on_the_relaxed_bare_face": "each element's outermost atom lies at a depth of 0.0 Å for Fe and 1.1 Å for Pt", "note": "The lattice lengths are the unstrained crystal's, and the bare levels the strained film's.", "bare_work_function_eV": 4.03}, "fit": "4 cells of FePt(100) on 1 of LaAlO₃(10-14), with [010] along [1-210], in 40.4 Å² and 110 atoms; the film is strained by +1.9% and −1.9% in the plane and +0.0% along its normal", "values": {"electron_barrier_eV": 1.58, "hole_barrier_eV": 3.67, "work_of_separation_J_per_m2": 1.64, "shortest_distance_across_A": 2.01, "interface_dipole_eV": 0.16}, "standard_errors": {"work_of_separation_J_per_m2": 0.04, "electron_barrier_eV": 0.01, "hole_barrier_eV": 0.01, "interface_dipole_eV": 0.03, "shortest_distance_across_A": 0.01}, "definitions": {"electron_barrier_eV": "The substrate's conduction edge less the Fermi level.", "hole_barrier_eV": "The Fermi level less the substrate's valence edge.", "work_of_separation_J_per_m2": "The energy to part the interface into two relaxed slabs, with the film still strained.", "shortest_distance_across_A": "The shortest distance between an atom of the substrate and one of the film.", "interface_dipole_eV": "How far joining raises the film's levels against the substrate's, from where a common vacuum level puts them.", "standard_errors": "Rough allowances for tied endings, a field in a slab, charge in r²SCAN's bands or a semimetal's gap on the k-mesh. They aren't statistical, and leave out the method's own error."}, "search": ["the learned potential PET-MAD, with D3's dispersion, relaxed 48 placings of 6 pairs of endings, and has a work of separation of 2.76 J/m² for this one", "LaAlO₃ ends, before relaxing and in one cell of its face, in O₂, La₂Al₂O₂ at 1.3 Å, O₄ at 2.6 Å (the cut goes through a plane of O₄, and leaves it partly filled, with O₂)", "FePt ends, before relaxing and in one cell of its face, in Fe, Pt at 1.4 Å, Fe at 2.7 Å", "FePt's (100) is (110) on the fcc-like axes that are often used for it", "the potential has no spin, and was given Cr in place of Fe", "in the search, ferromagnetic FePt kept its bulk's structure throughout"], "other_endings": ["in the same DFT with LaAlO₃ ending in O₂, La₂Al₂O₂ at 1.4 Å, O₄ at 2.7 Å (the cut goes through a plane of O₄, and leaves it partly filled, with O₂), which ranks 0.07 J/m² behind: electron barrier 1.60 eV, hole barrier 3.65 eV, dipole +0.22 eV and work of separation 1.73 J/m², with a bare ionisation energy of 7.46 eV for LaAlO₃ and Fe–O nearest across (its joined cell's furthest atom, of O, moved 0.27 Å)", "in the same DFT with LaAlO₃ ending in O₂, La₂Al₂O₂ at 1.4 Å, O₄ at 2.7 Å (the cut goes through a plane of O₄, and leaves it partly filled, with O₂), which ranks 0.08 J/m² behind: electron barrier 1.53 eV, hole barrier 3.72 eV, dipole +0.09 eV and work of separation 1.67 J/m², with a bare ionisation energy of 7.66 eV for LaAlO₃ and Fe–O nearest across (its joined cell's furthest atom, of O, moved 0.36 Å)", "another pair of endings ties with the first, in this ranking or in the potential's alone, so its values could have come first"], "bonding": "shortest distance across 2.01 Å (Fe–O, the film's atom first); contacts within 1.17 times their covalent radii and 0.7 Å of both atoms' shortest: Fe–O 9.9 per nm² at 2.01–2.17 Å, Fe–Al 4.9 per nm² at 2.77 Å", "structure": {"cell_A": [[5.35, 0.0, 0.0], [0.0, 7.558, 0.0], [0.0, 0.0, 46.08]], "symbols": "O O La La Al Al O O O O O O La La Al Al O O O O O O La La Al Al O O O O O O La La Al Al O O O O O O La La Al Al O O O O O O La La Al Al O O O O O O La La Al Al O O O O Pt Fe Pt Fe Pt Fe Pt Fe Pt Fe Pt Fe Pt Fe Pt Fe Pt Fe Pt Fe Pt Fe Pt Fe Pt Fe Pt Fe Pt Fe Pt Fe Pt Fe Pt Fe Pt Fe Pt Fe", "substrate_atoms": 70, "positions_from_the_learned_potential_A": [[1.68, 3.75, 7.09], [3.67, 7.53, 7.09], [2.67, 1.84, 8.04], [2.68, 5.62, 8.04], [5.14, 7.52, 8.18], [0.21, 3.74, 8.18], [0.04, 1.84, 8.06], [5.31, 5.63, 8.06], [3.91, 3.7, 9.19], [1.44, 7.48, 9.19], [4.16, 0.0, 9.69], [1.19, 3.78, 9.69], [5.34, 5.63, 10.79], [0.01, 1.85, 10.79], [2.68, 3.74, 10.77], [2.67, 7.52, 10.77], [2.75, 5.63, 10.76], [2.6, 1.85, 10.76], [1.22, 7.45, 11.98], [4.13, 3.67, 11.98], [1.47, 3.82, 12.25], [3.88, 0.04, 12.25], [2.67, 1.86, 13.44], [2.67, 5.64, 13.44], [5.35, 7.53, 13.44], [5.35, 3.75, 13.44], [0.15, 1.86, 13.44], [5.2, 5.64, 13.44], [3.94, 3.65, 14.7], [1.41, 7.43, 14.7], [4.09, 0.08, 14.85], [1.26, 3.86, 14.85], [5.35, 5.65, 16.11], [5.35, 1.87, 16.11], [2.67, 3.76, 16.11], [2.67, 7.54, 16.11], [2.83, 5.65, 16.11], [2.52, 1.87, 16.11], [1.26, 7.43, 17.37], [4.09, 3.65, 17.37], [1.41, 3.87, 17.52], [3.94, 0.09, 17.52], [2.67, 1.88, 18.78], [2.67, 5.65, 18.78], [5.35, 7.54, 18.78], [5.35, 3.76, 18.78], [0.15, 1.88, 18.78], [5.2, 5.65, 18.78], [3.94, 3.68, 20.05], [1.41, 7.47, 20.04], [4.1, 0.06, 20.23], [1.25, 3.84, 20.23], [5.35, 5.67, 21.43], [0.0, 1.89, 21.43], [2.69, 3.77, 21.45], [2.66, 7.55, 21.45], [2.76, 5.66, 21.47], [2.59, 1.88, 21.48], [1.25, 7.5, 22.68], [4.1, 3.72, 22.68], [1.47, 3.82, 22.95], [3.88, 0.04, 22.95], [2.66, 1.89, 24.12], [2.69, 5.67, 24.12], [0.01, 7.55, 24.07], [5.34, 3.77, 24.07], [0.06, 1.88, 24.03], [5.29, 5.66, 24.03], [3.94, 3.75, 25.33], [1.41, 7.53, 25.33], [4.01, 1.87, 38.99], [2.67, 3.76, 37.63], [4.01, 1.87, 36.27], [2.67, 3.76, 34.9], [4.01, 1.87, 33.54], [2.67, 3.76, 32.18], [4.01, 1.87, 30.81], [2.67, 3.76, 29.45], [4.01, 1.87, 28.08], [2.67, 3.76, 26.72], [4.01, 5.65, 38.99], [2.67, 7.54, 37.63], [4.01, 5.65, 36.27], [2.67, 7.54, 34.9], [4.01, 5.65, 33.54], [2.67, 7.54, 32.18], [4.01, 5.65, 30.81], [2.67, 7.54, 29.45], [4.01, 5.65, 28.08], [2.67, 7.54, 26.72], [1.33, 1.87, 38.99], [5.34, 3.76, 37.63], [1.33, 1.87, 36.27], [5.34, 3.76, 34.9], [1.33, 1.87, 33.54], [5.34, 3.76, 32.18], [1.33, 1.87, 30.81], [5.34, 3.76, 29.45], [1.33, 1.87, 28.08], [5.34, 3.76, 26.72], [1.33, 5.65, 38.99], [5.34, 7.54, 37.63], [1.33, 5.65, 36.27], [5.34, 7.54, 34.9], [1.33, 5.65, 33.54], [5.34, 7.54, 32.18], [1.33, 5.65, 30.81], [5.34, 7.54, 29.45], [1.33, 5.65, 28.08], [5.34, 7.54, 26.72]], "relaxed_positions_A": [[1.68, 3.75, 7.09], [3.67, 7.53, 7.09], [2.67, 1.84, 8.04], [2.68, 5.62, 8.04], [5.14, 7.52, 8.18], [0.21, 3.74, 8.18], [0.04, 1.84, 8.06], [5.31, 5.63, 8.06], [3.91, 3.7, 9.19], [1.44, 7.48, 9.19], [4.16, 0.0, 9.69], [1.19, 3.78, 9.69], [5.34, 5.63, 10.79], [0.01, 1.85, 10.79], [2.68, 3.74, 10.77], [2.67, 7.52, 10.77], [2.75, 5.63, 10.76], [2.6, 1.85, 10.76], [1.22, 7.45, 11.98], [4.13, 3.67, 11.98], [1.47, 3.82, 12.25], [3.88, 0.04, 12.25], [2.67, 1.86, 13.44], [2.67, 5.64, 13.44], [5.35, 7.53, 13.44], [5.35, 3.75, 13.44], [0.15, 1.86, 13.44], [5.2, 5.64, 13.44], [3.94, 3.65, 14.7], [1.41, 7.43, 14.7], [4.09, 0.08, 14.85], [1.26, 3.86, 14.85], [5.35, 5.65, 16.11], [5.35, 1.87, 16.11], [2.67, 3.76, 16.11], [2.67, 7.54, 16.11], [2.83, 5.65, 16.11], [2.52, 1.87, 16.11], [1.26, 7.43, 17.37], [4.09, 3.65, 17.37], [1.41, 3.87, 17.52], [3.94, 0.09, 17.52], [2.67, 1.88, 18.78], [2.67, 5.65, 18.78], [5.35, 7.54, 18.78], [5.35, 3.76, 18.78], [0.15, 1.88, 18.78], [5.2, 5.65, 18.78], [3.9, 3.68, 20.0], [1.45, 7.46, 20.0], [4.12, 0.07, 20.25], [1.23, 3.85, 20.25], [5.34, 5.67, 21.45], [0.01, 1.89, 21.45], [2.69, 3.77, 21.47], [2.66, 7.55, 21.47], [2.77, 5.66, 21.47], [2.58, 1.88, 21.47], [1.2, 7.5, 22.61], [4.15, 3.72, 22.61], [1.5, 3.83, 23.01], [3.85, 0.05, 23.01], [2.66, 1.89, 24.21], [2.69, 5.67, 24.21], [0.08, 7.55, 24.04], [5.27, 3.78, 24.04], [0.06, 1.89, 24.04], [5.29, 5.67, 24.04], [3.86, 3.76, 25.26], [1.49, 7.54, 25.26], [4.01, 1.88, 38.92], [2.67, 3.77, 37.55], [4.01, 1.88, 36.19], [2.67, 3.77, 34.83], [4.01, 1.88, 33.46], [2.67, 3.77, 32.1], [4.01, 1.88, 30.76], [2.68, 3.77, 29.44], [4.01, 1.85, 28.02], [2.67, 3.77, 26.9], [4.01, 5.66, 38.92], [2.67, 7.55, 37.55], [4.01, 5.66, 36.19], [2.67, 7.55, 34.83], [4.01, 5.66, 33.46], [2.67, 7.55, 32.1], [4.01, 5.66, 30.76], [2.66, 7.55, 29.44], [4.01, 5.69, 28.01], [2.67, 7.55, 26.89], [1.33, 1.88, 38.92], [5.34, 3.77, 37.55], [1.33, 1.88, 36.19], [5.34, 3.77, 34.83], [1.33, 1.88, 33.46], [5.34, 3.77, 32.1], [1.33, 1.88, 30.76], [5.33, 3.77, 29.41], [1.33, 1.91, 28.02], [5.37, 3.77, 26.81], [1.33, 5.66, 38.92], [5.34, 7.55, 37.55], [1.33, 5.66, 36.19], [5.34, 7.55, 34.83], [1.33, 5.66, 33.46], [5.34, 7.55, 32.1], [1.33, 5.66, 30.76], [5.36, 7.55, 29.41], [1.33, 5.62, 28.02], [5.32, 7.55, 26.81]], "largest_force_eV_per_A": 0.062}, "notes_on_the_results": {"warnings": ["LaAlO₃'s bare levels, and so the dipole, are those of its partly filled plane, and may be far from a real surface's. So may the line-up, where the crystals hardly bond."]}, "run_times": ["structure search with the learned potential PET-MAD and D3 (110 atoms): 312 s on 16 vCPUs (AMD EPYC).", "r²SCAN+rVV10 potentials and edges of a bulk crystal in our DFT code (10 atoms): 9 s on 16 vCPUs (Intel Xeon).", "HSE06 band edges of a bulk crystal in our DFT code (10 atoms): 6 s on 16 vCPUs (AMD EPYC).", "r²SCAN+rVV10 relaxation of a slab in our DFT code, 7 runs (40 to 110 atoms): 32 to 1,124 s each on 16 vCPUs (AMD EPYC, Intel Xeon).", "r²SCAN+rVV10 single point of a slab in our DFT code, 7 runs (40 to 110 atoms): 43 to 581 s each on 16 vCPUs (AMD EPYC)."]}